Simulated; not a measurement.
{"series": "Local modes of N_P–H_i(+1) across hosts", "what_changes": "the host", "about": "These values are gathered from the members' own records, and the series may have further members that aren't given here. A pair of members is compared in the methods that have both. The methods disagree on it if two put it in opposite orders, each by more than any stated margin, and it's otherwise too close to tell if one is within that margin. Signs are counted likewise. A percentage is null where the mean size is within the margin. Agreement between methods doesn't show that they're right.", "quantities": [{"quantity": "the harmonic wavenumber of the highest local vibrational mode of the defect's light atoms and their neighbours, in cm⁻¹", "methods_and_checks": ["Plane-wave PAW DFT in VASP, by finite displacements, in cells of 64 to 224 sites. Each method relaxes the defect itself, on one fixed lattice. A mode counts as local only outside the host's phonon bands, so a defect with none may still vibrate faster than one whose mode lies in a gap between them. Another method's value is for the mode that is highest in r²SCAN, though it may not be that method's own highest. It's r²SCAN's value times their ratio, which may be from a smaller cell or fewer k-points. A small v is a vacancy. For modes of H, r²SCAN passed a check against 43 measured lines, mostly stretches, in Si, Ge, III–V and II–VI compounds and oxides. Taking the anharmonic fundamental where one is given, it was 3.3% off on average and 12% at worst, and its changes between defects in one host were 15% off, with the right sign in all 61 that were over 3%. Ten of those stretches have only a harmonic value, which was 5% too high on average. With the same anharmonic shifts, HSE06 was about 4% off (mostly too high), PBEsol 6% (mostly too low) and RPBE 3%."], "members": [{"member": "zinc-blende GaP", "note": "In r²SCAN it lies 737% above the host's phonon bands. The light atom with the largest share is H (94%), which is nearest to N at 1.03 Å.", "r²SCAN": 3327.0, "HSE06": 3401.0, "PBEsol": 3216.0, "RPBE": 3272.0}, {"member": "zinc-blende InP", "note": "In r²SCAN it lies 876% above the host's phonon bands. The light atom with the largest share is H (94%), which is nearest to N at 1.03 Å.", "r²SCAN": 3332.0, "HSE06": 3408.0, "PBEsol": 3242.0, "RPBE": 3280.0}], "agreement": {"margin": 10.0, "all methods": {"on_each_member's_sign": {"agree": 2, "disagree": 0}, "on_each_pair's_order": {"agree": 0, "disagree": 0, "too_close_to_tell": 1}}, "HSE06 against r²SCAN": {"on_each_member's_sign": {"agree": 2, "disagree": 0}, "on_each_pair's_order": {"agree": 0, "disagree": 0, "too_close_to_tell": 1}, "mean_difference": 75.0, "mean_absolute_difference_as_percent_of_the_mean_size": 2.3, "mean_absolute_difference_in_changes_between_members_as_percent_of_their_mean_size": null}, "PBEsol against r²SCAN": {"on_each_member's_sign": {"agree": 2, "disagree": 0}, "on_each_pair's_order": {"agree": 0, "disagree": 0, "too_close_to_tell": 1}, "mean_difference": -100.0, "mean_absolute_difference_as_percent_of_the_mean_size": 3.0, "mean_absolute_difference_in_changes_between_members_as_percent_of_their_mean_size": null}, "RPBE against r²SCAN": {"on_each_member's_sign": {"agree": 2, "disagree": 0}, "on_each_pair's_order": {"agree": 0, "disagree": 0, "too_close_to_tell": 1}, "mean_difference": -53.5, "mean_absolute_difference_as_percent_of_the_mean_size": 1.6, "mean_absolute_difference_in_changes_between_members_as_percent_of_their_mean_size": null}}}]}